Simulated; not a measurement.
{"formula": "SrLaPd2", "space_group": "P2_1/m", "property": "plasma frequency and Fermi velocity", "method": {"name": "r²SCAN", "program": "The DFT code and BoltzTraP2 26.3.1", "known_error": "In our tests on 28 metals, its plasma frequencies missed the measured ones by 13% in the median and were mostly too high, most of all in the magnets Fe and FeSn, at 1.7 and 2.6 times the measured."}, "notes": ["BoltzTraP2 interpolated the bands from 2032 irreducible k-points. The sums over the Fermi surface are at 300 K, without spin–orbit coupling. The plasma frequency is Drude's, unscreened. All electrons are taken to have one mean free path λ, which isn't calculated. Correlations that make electrons heavier are left out."], "caution": "The crystal's structure or ground state is in some doubt; see the notes after the results.", "structure": {"cell": {"a": 6.048, "b": 4.542, "c": 8.225, "beta": 109.73}, "sites": [["Sr", "2e", 0.2314, 0.25, 0.4346], ["La", "2e", 0.2219, 0.25, 0.9295], ["Pd", "2e", 0.6499, 0.25, 0.2624], ["Pd", "2e", 0.673, 0.25, 0.816]], "relaxed_in": "r²SCAN", "starting_structure": "a guess, made by putting other elements into another crystal's structure, and relaxing or resizing it with learned potentials"}, "values": {"plasma_frequency_eV": 3.46, "rms_fermi_velocity_1e5_m_per_s": 4.5, "resistivity_times_mean_free_path_1e-16_ohm_m2": 19.8, "lowest_plasma_frequency_eV": 3.19, "highest_plasma_frequency_eV": 3.76, "resistivity_times_mean_free_path_along_best_axis_1e-16_ohm_m2": 17.5, "resistivity_times_mean_free_path_along_worst_axis_1e-16_ohm_m2": 22.5}, "ground_state": {"method": "r²SCAN", "program": "dft", "energy_above_hull_meV_per_atom": 0, "magnetic_order": "none"}, "notes_on_the_results": {"notes": ["The plasma frequency is 3.76 eV along b, 3.42 at 10° from [10−1] and 3.19 at 9° from [101], with a root mean square of 3.46. On their own k-mesh, these sums have 0.60 states per eV and atom at the Fermi level.", "The resistivity times λ is 17.5 × 10⁻¹⁶ Ω m² along b, 20.0 at 4° from [10−1] and 22.5 at 22° from [101], with a harmonic mean of 19.8.", "The remaining notes are on the crystal's structure and ground state.", "Learned potentials relaxed some other structures of this formula and put them higher, and DFT didn't calculate them, so one may still be lower."]}, "run_times": {"this_property": ["r²SCAN single point with band energies, 8 runs (8 atoms, 240 k-points): from 14 s (bands at 104 k-points) to 32 s (bands at 320 k-points) on 16 vCPUs (AMD EPYC), summing to 3.1 min.", "BoltzTraP2, band interpolation and Boltzmann transport, 4 runs (8 atoms, 4 bands): from 3 s (104 irreducible k-points) to 18 s (2,032 irreducible k-points) on 4 vCPUs (AMD EPYC), summing to 28 s.", "Together these used 52 vCPU-minutes."]}}